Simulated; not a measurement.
{"formula": "TiCu7Al5", "space_group": "Imm2", "property": "Bader charges", "method": {"name": "r²SCAN, with Bader's analysis of the density", "program": "our DFT code", "known_error": "In our tests on over 100 crystals, our DFT code's and VASP's mean charges of an element differed by 0.01 e in the median, and by about 0.3 e at most, in perchlorates, where our DFT code's match a calculation with all the electrons."}, "notes": ["Sites are numbered by element in the order of the structure's list, and are given only where an element's atoms differ by 0.05 e or more.", "A Bader charge is not an oxidation state: in a salt it's usually smaller, and in an alloy it also counts how the atoms share the space.", "Our own script averages the atoms' charges, and gives any maximum of the density on a bond between two like atoms of a non-metal or metalloid to those atoms.", "Electrons between the atoms, as in an electride, count as an atom's unless the density has a maximum there."], "structure": {"cell": {"a": 4.876, "b": 8.389, "c": 8.428}, "sites": [["Ti", "2a", 0, 0, 0], ["Cu", "2b", 0, 0.5, 0.2976], ["Cu", "4d", 0, 0.2726, 0.5002], ["Cu", "8e", 0.2493, 0.2526, 0.7532], ["Al", "2a", 0, 0, 0.3465], ["Al", "2a", 0, 0, 0.6658], ["Al", "2b", 0, 0.5, 0.687], ["Al", "4d", 0, 0.34, 0.0069]], "relaxed_in": "r²SCAN", "starting_structure": "a guess, made by putting other elements into another crystal's structure, and relaxing or resizing it with learned potentials"}, "values": {"mean_charges_e": {"Ti": 1.29, "Cu": -0.95, "Al": 1.08}, "charges_of_unlike_sites_e": {"Cu1": -0.47, "Cu2": -0.88, "Cu3": -1.11, "Al1": 1.03, "Al2": 1.11, "Al3": 1.26, "Al4": 1.0}, "mean_basin_volumes_Å3": {"Ti": 12.2, "Cu": 15.5, "Al": 10.4}}, "ground_state": {"method": "r²SCAN", "program": "our DFT code", "energy_above_hull_meV_per_atom": 33, "magnetic_order": "none"}, "run_times": {"this_property": ["Our DFT code, r²SCAN single point with Bader charges (13 atoms, 500 k-points): 17 s on 16 vCPUs (Intel Xeon)."]}}